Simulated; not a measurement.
{"series": "Adsorption of the monoaminosilanes on Ge(100)-(2×1), with one H on each dimer atom", "what_changes": "the amino group", "about": "These values are gathered from the members' own records, and the series may have further members that aren't given here. A pair of members is compared in the methods that have both. The methods disagree on it if two put it in opposite orders, each by more than any stated margin, and it's otherwise too close to tell if one is within that margin. Signs are counted likewise. A percentage is null where the mean size is within the margin. Agreement between methods doesn't show that they're right.", "quantities": [{"quantity": "adsorption energy, in eV", "methods_and_checks": ["Plane-wave PAW DFT, with one adsorbate in a periodic slab's cell. A learned potential proposed the poses, r²SCAN+rVV10 relaxed the best, and the other functionals took its lowest structure, which they relaxed again on metals and left as it was elsewhere, so another form may be lower in them. Each value is for the lowest structure found in which the adsorbate stays whole, counted from the clean slab and the free adsorbate, and is negative for binding. A member that reacted in every start, or in effect in its lowest structure, is missing. Reactions weren't searched for and no barrier was calculated, so a member with no remark on a lower product may be only metastable too. Members can also differ in their cell, as each one's coverage shows, and unlike surfaces in their slab's thickness and in how fully they're ended."], "members": [{"member": "SiH3(NMe2)", "note": "0.8 per nm²; no bond to the surface; its class is unchecked against measurements", "r²SCAN+rVV10": -0.37, "rev-vdW-DF2": -0.33, "RPBE-D3": -0.33, "HSE06-D3": -0.5, "ωB97M-V": -0.47}, {"member": "SiH3(NiPr2)", "note": "0.8 per nm²; no bond to the surface; its class is unchecked against measurements", "r²SCAN+rVV10": -0.48, "rev-vdW-DF2": -0.44, "RPBE-D3": -0.44, "HSE06-D3": -0.62, "ωB97M-V": -0.59}, {"member": "SiH3(NSi2H6)", "note": "0.8 per nm²; no bond to the surface; its class is unchecked against measurements", "r²SCAN+rVV10": -0.44, "rev-vdW-DF2": -0.41, "RPBE-D3": -0.41, "HSE06-D3": -0.65, "ωB97M-V": -0.58}], "agreement": {"margin": 0.05, "all methods": {"on_each_member's_sign": {"agree": 3, "disagree": 0}, "on_each_pair's_order": {"agree": 2, "disagree": 0, "too_close_to_tell": 1}}, "rev-vdW-DF2 against r²SCAN+rVV10": {"on_each_member's_sign": {"agree": 3, "disagree": 0}, "on_each_pair's_order": {"agree": 2, "disagree": 0, "too_close_to_tell": 1}, "mean_difference": 0.0367, "mean_absolute_difference_as_percent_of_the_mean_size": 8.5, "mean_absolute_difference_in_changes_between_members_as_percent_of_their_mean_size": 9.1}, "RPBE-D3 against r²SCAN+rVV10": {"on_each_member's_sign": {"agree": 3, "disagree": 0}, "on_each_pair's_order": {"agree": 2, "disagree": 0, "too_close_to_tell": 1}, "mean_difference": 0.0367, "mean_absolute_difference_as_percent_of_the_mean_size": 8.5, "mean_absolute_difference_in_changes_between_members_as_percent_of_their_mean_size": 9.1}, "HSE06-D3 against r²SCAN+rVV10": {"on_each_member's_sign": {"agree": 3, "disagree": 0}, "on_each_pair's_order": {"agree": 2, "disagree": 0, "too_close_to_tell": 1}, "mean_difference": -0.16, "mean_absolute_difference_as_percent_of_the_mean_size": 37.2, "mean_absolute_difference_in_changes_between_members_as_percent_of_their_mean_size": 72.7}, "ωB97M-V against r²SCAN+rVV10": {"on_each_member's_sign": {"agree": 3, "disagree": 0}, "on_each_pair's_order": {"agree": 2, "disagree": 0, "too_close_to_tell": 1}, "mean_difference": -0.117, "mean_absolute_difference_as_percent_of_the_mean_size": 27.1, "mean_absolute_difference_in_changes_between_members_as_percent_of_their_mean_size": 36.4}}}]}